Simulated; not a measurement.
{"material": "I4/mmm TaNi₂(110) on F-43m AlP(110)", "family": "metals on semiconductors and insulators", "design": {"substrate": "AlP", "film": "TaNi2", "fit": 1}, "method": "One abrupt interface between two stoichiometric slabs in vacuum, at 0 K, with the film strained to the substrate. Indices are on the axes of each space group's standard setting. Each crystal was relaxed beforehand in r²SCAN+rVV10 in VASP. The learned potential PET-MAD ranked its faces and endings, and with D3 chose the arrangement, and but for magnetic metals and some other magnets set the film's thinning and inner displacements and each slab's far face, which DFT holds as they are. r²SCAN+rVV10 in our DFT code (PAW, 480 eV, dipole correction) relaxed up to 6 Å on each side of the interface, and the same atoms of each slab alone, for up to three pairs of endings. The values are those of the pair with the highest work of separation less the cost of its two cuts, which is the potential's less what the bare slabs gain in DFT. Band edges are those of the unstrained bulk crystals in HSE06, plus any spin–orbit shift from r²SCAN in VASP, lined up by the atoms' potentials in each slab's middle, and followed to the interface along any field there.", "check_against_measurements": {"summary": "The barriers were compared with published measurements on 249 pairs, whatever face was measured and with a pair's two barriers related by its measured gap, and were 0.45 eV off for electrons and 0.53 for holes (root mean square), with the largest misses on wide gaps. Their differences between two substrates under one metal beat predicting none, though for electrons only narrowly without the gaps of over 5 eV, but those between two metals on one substrate didn't: they were 0.44 eV off against 0.38, though 70% of those measured at 0.2 eV or more had the right sign. The works were compared with those of 62 pairs, mostly from liquid drops on ceramics or glass and then raised by 28% (the median by which the solid metals' calculated surface energies exceed their liquids' measured surface tensions), and were 0.76 J/m² too high on average, most of all on nitrides, SiC and diamond, and their differences were worse than predicting none (1.04 against 0.54 J/m²). The dipole is unchecked. Where two metals' barriers were calculated to differ by 0.65 eV or more, the measured difference was typically a third of that, so a ranking of metals is the calculation's, and may not hold in real contacts. The 25 electron barriers that were calculated at 0.6 eV or less, with 1.5 eV or more for holes, were 0.5 eV too low on average. About a fifth of the library was added after this comparison: most of its magnets, ordered alloys and semimetals, every crystal of over 24 atoms, and those with Pr, Nd or a noble gas. Eleven electron barriers with those metals, seven of them Cr's, were then 0.77 eV off, or 0.43 without Cr on BN, which was 2.2 eV too low. Three more were stopped unfinished.", "properties": {"electron barrier": {"bar": "missed, with an error in a change of substrate of 0.63 eV, against a bar of 0.40 and 1.31 for predicting no change", "least_change_taken_as_resolved": "0.65 eV"}, "hole barrier": {"bar": "missed, with an error in a change of substrate of 0.80 eV, against a bar of 0.40 and 1.71 for predicting no change", "least_change_taken_as_resolved": "0.8 eV"}}, "failed": {"a barrier's change between two metals on one substrate": "an error of 0.44 eV, against a bar of 0.40 and 0.38 for predicting no change", "work of separation": "an error in a change of 1.04 J/m², against a bar of 0.45 and 0.54 for predicting no change"}}, "known_limit": "Against measurements of liquid metals on crystals with a gap, this method's works of separation did worse than predicting no change. They are those of ideal, clean faces, and can be many times the measured ones, above all on diamond, SiC and nitrides. Our DFT code often warns that a k-mesh, which is shifted off Γ, lacks the crystal's symmetry. For 107 bulk crystals with that warning, the HSE06 gaps were within 0.1 eV of VASP's. Its effect on the slabs is untested.", "warnings": ["Nothing tests how far the two crystals would react in time, or whether this interface could be grown. Other faces, endings or oxygen contents can give very different values."], "substrate": {"formula": "AlP", "space_group": "F-43m", "lattice_lengths_A": [5.464, 5.464, 5.464], "face": "(110)", "cells_in_the_ending": 1, "outer_planes_before_relaxing": "AlP, AlP at 1.9 Å", "on_the_relaxed_bare_face": "each element's outermost atom lies at a depth of 0.0 Å for P and 0.6 Å for Al", "hse06_gap_eV": 2.27, "r2scan_rvv10_gap_without_spin_orbit_coupling_eV": 1.86, "spin_orbit_coupling_included": false, "bare_ionisation_energy_eV": 6.28, "bare_electron_affinity_eV": 4.02}, "film": {"formula": "TaNi2", "space_group": "I4/mmm", "lattice_lengths_A": [3.135, 3.135, 7.807], "face": "(110)", "cells_in_the_ending": 1, "outer_planes_before_relaxing": "TaNi₂, TaNi₂ at 2.2 Å", "on_the_relaxed_bare_face": "each element's outermost atom lies at a depth of 0.0 Å for Ta and 0.1 Å for Ni", "note": "The lattice lengths are the unstrained crystal's, and the bare levels the strained film's.", "bare_work_function_eV": 4.9}, "fit": "5 cells of TaNi₂(110) on 4 of AlP(110), with [001] along [1-10], in 84.4 Å² and 170 atoms; the film is strained by −1.0% and −1.4% in the plane and +0.9% along its normal", "values": {"electron_barrier_eV": 0.69, "hole_barrier_eV": 1.57, "work_of_separation_J_per_m2": 2.56, "shortest_distance_across_A": 2.31, "interface_dipole_eV": 0.18}, "standard_errors": {}, "definitions": {"electron_barrier_eV": "The substrate's conduction edge less the Fermi level.", "hole_barrier_eV": "The Fermi level less the substrate's valence edge.", "work_of_separation_J_per_m2": "The energy to part the interface into two relaxed slabs, with the film still strained.", "shortest_distance_across_A": "The shortest distance between an atom of the substrate and one of the film.", "interface_dipole_eV": "How far joining raises the film's levels against the substrate's, from where a common vacuum level puts them."}, "search": ["the learned potential PET-MAD, with D3's dispersion, relaxed 32 placings, and has a work of separation of 2.70 J/m² for this one", "AlP ends, before relaxing and in one cell of its face, in AlP, AlP at 1.9 Å", "TaNi₂ ends, before relaxing and in one cell of its face, in TaNi₂, TaNi₂ at 2.2 Å"], "other_endings": [], "bonding": "shortest distance across 2.31 Å (Ni–P, the film's atom first); contacts within 1.17 times their covalent radii and 0.7 Å of both atoms' shortest: Ni–P 7.1 per nm² at 2.31–2.41 Å, Ni–Al 7.1 per nm² at 2.35–2.45 Å, Ta–P 4.7 per nm² at 2.42–2.71 Å, Ta–Al 4.7 per nm² at 2.86–2.91 Å", "structure": {"cell_A": [[-7.727, 0.0, 0.0], [-3.863, -10.927, 0.0], [0.0, 0.0, 44.8]], "symbols": "Al P Al P Al P Al P Al P Al P Al P Al P Al P Al P Al P Al P Al P Al P Al P Al P Al P Al P Al P Al P Al P Al P Al P Al P Al P Al P Al P Al P Al P Al P Al P Al P Al P Al P Al P Al P Al P Al P Al P Al P Ta Ni Ni Ta Ni Ni Ta Ni Ni Ta Ni Ni Ta Ni Ni Ta Ni Ni Ta Ni Ni Ta Ni Ni Ta Ni Ni Ta Ni Ni Ta Ni Ni Ta Ni Ni Ta Ni Ni Ta Ni Ni Ta Ni Ni Ta Ni Ni Ta Ni Ni Ta Ni Ni Ta Ni Ni Ta Ni Ni Ta Ni Ni Ta Ni Ni Ta Ni Ni Ta Ni Ni Ta Ni Ni Ta Ni Ni Ta Ni Ni Ta Ni Ni Ta Ni Ni Ta Ni Ni", "substrate_atoms": 80, "positions_from_the_learned_potential_A": [[-5.8, -3.14, 7.65], [-7.73, -4.24, 7.04], [-7.73, -5.46, 9.06], [-5.8, -1.36, 9.16], [-5.79, -2.75, 11.09], [-7.73, -4.12, 11.05], [-7.73, -5.46, 13.0], [-5.8, -1.37, 13.0], [-5.8, -2.73, 14.93], [-7.73, -4.1, 14.93], [-7.73, -5.46, 16.86], [-5.8, -1.37, 16.86], [-5.8, -2.73, 18.8], [-7.73, -4.1, 18.8], [-7.71, -5.48, 20.71], [-5.8, -1.35, 20.78], [-5.79, -2.72, 22.72], [-7.73, -4.1, 22.62], [-7.92, -5.24, 24.68], [-5.8, -1.44, 24.77], [-1.94, -3.14, 7.65], [-3.87, -4.24, 7.04], [-3.86, -5.46, 9.06], [-1.93, -1.36, 9.16], [-1.93, -2.75, 11.09], [-3.86, -4.12, 11.05], [-3.86, -5.46, 13.0], [-1.93, -1.37, 13.0], [-1.93, -2.73, 14.93], [-3.86, -4.1, 14.93], [-3.86, -5.46, 16.86], [-1.93, -1.37, 16.86], [-1.93, -2.73, 18.8], [-3.86, -4.1, 18.8], [-3.89, -5.48, 20.7], [-1.93, -1.33, 20.63], [-1.93, -2.79, 22.42], [-3.86, -4.1, 22.62], [-3.67, -5.24, 24.68], [-1.93, -1.34, 24.16], [-5.8, -8.6, 7.65], [-7.73, -9.7, 7.04], [-7.73, -10.92, 9.06], [-5.8, -6.83, 9.16], [-5.79, -8.21, 11.09], [-7.73, -9.59, 11.05], [-3.86, 0.0, 13.0], [-5.8, -6.83, 13.0], [-5.8, -8.2, 14.93], [-7.73, -9.56, 14.93], [-3.86, 0.0, 16.86], [-5.8, -6.83, 16.86], [-5.8, -8.2, 18.8], [-7.73, -9.56, 18.8], [-7.72, -10.9, 20.73], [-5.8, -6.85, 20.76], [-5.8, -8.12, 22.77], [-7.7, -9.54, 22.67], [-7.61, -10.85, 24.67], [-5.8, -6.55, 24.75], [-9.66, -8.6, 7.65], [-3.87, -9.7, 7.04], [-3.86, -10.92, 9.06], [-9.66, -6.83, 9.16], [-9.66, -8.21, 11.09], [-3.86, -9.59, 11.05], [0.0, 0.0, 13.0], [-9.66, -6.83, 13.0], [-9.66, -8.2, 14.93], [-3.86, -9.56, 14.93], [0.0, 0.0, 16.86], [-9.66, -6.83, 16.86], [-9.66, -8.2, 18.8], [-3.86, -9.56, 18.8], [-3.87, -10.9, 20.73], [-9.66, -6.81, 20.73], [-9.66, -8.26, 22.57], [-3.89, -9.54, 22.67], [-3.98, -10.84, 24.67], [-9.67, -7.27, 24.68], [-5.8, -6.01, 37.76], [-8.39, -6.01, 37.68], [-7.07, -3.83, 37.68], [-5.8, -3.83, 35.54], [-8.39, -3.83, 35.57], [-7.07, -6.01, 35.57], [-5.8, -6.01, 33.33], [-8.38, -6.02, 33.33], [-7.09, -3.82, 33.33], [-5.8, -3.83, 31.09], [-8.37, -3.85, 31.08], [-7.08, -6.03, 31.16], [-5.8, -6.04, 28.93], [-8.36, -6.01, 28.96], [-7.06, -3.81, 28.82], [-5.8, -3.92, 26.6], [-8.37, -3.9, 26.68], [-7.08, -6.19, 26.75], [-9.66, -8.2, 37.76], [-4.53, -8.2, 37.68], [-3.21, -6.01, 37.68], [-9.66, -6.02, 35.54], [-4.53, -6.02, 35.57], [-3.21, -8.2, 35.57], [-9.67, -8.2, 33.33], [-4.52, -8.21, 33.33], [-3.22, -6.01, 33.33], [-9.66, -6.04, 31.11], [-4.52, -6.03, 31.16], [-3.24, -8.21, 30.95], [-9.66, -8.21, 28.78], [-4.5, -8.2, 28.59], [-3.24, -6.01, 28.95], [-9.66, -6.01, 26.74], [-4.52, -6.19, 26.75], [-3.19, -8.32, 26.34], [-5.8, -1.64, 37.76], [-0.67, -1.64, 37.68], [-10.93, -10.38, 37.68], [-9.66, -10.39, 35.54], [-4.53, -10.39, 35.57], [-7.07, -1.64, 35.57], [-5.8, -1.64, 33.33], [-0.65, -1.65, 33.33], [-10.95, -10.38, 33.33], [-9.66, -10.38, 31.16], [-4.52, -10.39, 31.2], [-7.1, -1.65, 31.06], [-5.8, -1.64, 28.88], [-0.64, -1.62, 28.77], [-10.93, -10.36, 29.05], [-9.66, -10.46, 26.71], [-4.45, -10.42, 26.94], [-7.09, -1.76, 26.62], [-5.8, -10.39, 37.76], [-8.39, -10.39, 37.68], [-7.07, -8.2, 37.68], [-5.8, -8.2, 35.54], [-8.39, -8.2, 35.57], [-7.07, -10.39, 35.57], [-5.8, -10.38, 33.33], [-8.38, -10.39, 33.33], [-7.09, -8.19, 33.33], [-5.8, -8.2, 31.06], [-8.36, -8.22, 30.95], [-7.08, -10.4, 31.2], [-5.8, -10.39, 28.99], [-8.39, -10.36, 29.05], [-7.1, -8.2, 28.59], [-5.8, -8.42, 26.49], [-8.41, -8.32, 26.34], [-7.15, -10.42, 26.94], [-1.94, -3.83, 37.76], [-4.53, -3.83, 37.68], [-3.21, -1.64, 37.68], [-1.94, -1.65, 35.54], [-4.53, -1.65, 35.57], [-3.21, -3.83, 35.57], [-1.94, -3.83, 33.33], [-4.52, -3.83, 33.33], [-3.22, -1.63, 33.33], [-1.94, -1.67, 31.09], [-4.5, -1.66, 31.06], [-3.23, -3.85, 31.08], [-1.94, -3.81, 28.89], [-4.54, -3.81, 28.82], [-3.23, -1.62, 28.77], [-1.94, -1.68, 26.55], [-4.51, -1.76, 26.61], [-3.23, -3.9, 26.69]], "relaxed_positions_A": [[-5.8, -3.14, 7.65], [-7.73, -4.24, 7.04], [-7.73, -5.46, 9.06], [-5.8, -1.36, 9.16], [-5.79, -2.75, 11.09], [-7.73, -4.12, 11.05], [-7.73, -5.46, 13.0], [-5.8, -1.37, 13.0], [-5.8, -2.73, 14.93], [-7.73, -4.1, 14.93], [-7.73, -5.46, 16.86], [-5.8, -1.37, 16.86], [-5.8, -2.73, 18.8], [-7.73, -4.1, 18.8], [-7.71, -5.47, 20.72], [-5.8, -1.35, 20.78], [-5.8, -2.7, 22.75], [-7.72, -4.1, 22.64], [-7.9, -5.21, 24.7], [-5.8, -1.42, 24.81], [-1.94, -3.14, 7.65], [-3.87, -4.24, 7.04], [-3.86, -5.46, 9.06], [-1.93, -1.36, 9.16], [-1.93, -2.75, 11.09], [-3.86, -4.12, 11.05], [-3.86, -5.46, 13.0], [-1.93, -1.37, 13.0], [-1.93, -2.73, 14.93], [-3.86, -4.1, 14.93], [-3.86, -5.46, 16.86], [-1.93, -1.37, 16.86], [-1.93, -2.73, 18.8], [-3.86, -4.1, 18.8], [-3.89, -5.47, 20.72], [-1.93, -1.33, 20.64], [-1.93, -2.79, 22.46], [-3.87, -4.1, 22.64], [-3.69, -5.22, 24.7], [-1.93, -1.25, 24.15], [-5.8, -8.6, 7.65], [-7.73, -9.7, 7.04], [-7.73, -10.92, 9.06], [-5.8, -6.83, 9.16], [-5.79, -8.21, 11.09], [-7.73, -9.59, 11.05], [-3.86, 0.0, 13.0], [-5.8, -6.83, 13.0], [-5.8, -8.2, 14.93], [-7.73, -9.56, 14.93], [-3.86, 0.0, 16.86], [-5.8, -6.83, 16.86], [-5.8, -8.2, 18.8], [-7.73, -9.56, 18.8], [-7.72, -10.9, 20.75], [-5.8, -6.84, 20.76], [-5.8, -8.1, 22.78], [-7.71, -9.52, 22.67], [-7.66, -10.8, 24.68], [-5.8, -6.54, 24.78], [-9.66, -8.6, 7.65], [-3.87, -9.7, 7.04], [-3.86, -10.92, 9.06], [-9.66, -6.83, 9.16], [-9.66, -8.21, 11.09], [-3.86, -9.59, 11.05], [0.0, 0.0, 13.0], [-9.66, -6.83, 13.0], [-9.66, -8.2, 14.93], [-3.86, -9.56, 14.93], [0.0, 0.0, 16.86], [-9.66, -6.83, 16.86], [-9.66, -8.2, 18.8], [-3.86, -9.56, 18.8], [-3.87, -10.9, 20.75], [-9.66, -6.8, 20.72], [-9.66, -8.23, 22.58], [-3.89, -9.52, 22.67], [-3.94, -10.8, 24.68], [-9.66, -7.23, 24.7], [-5.8, -6.05, 37.82], [-8.39, -6.05, 37.74], [-7.07, -3.86, 37.74], [-5.8, -3.86, 35.6], [-8.39, -3.86, 35.63], [-7.07, -6.05, 35.62], [-5.8, -6.05, 33.38], [-8.38, -6.05, 33.38], [-7.08, -3.85, 33.38], [-5.8, -3.87, 31.14], [-8.37, -3.89, 31.13], [-7.09, -6.06, 31.2], [-5.8, -6.08, 28.97], [-8.36, -6.03, 28.99], [-7.07, -3.85, 28.85], [-5.8, -3.95, 26.66], [-8.36, -3.91, 26.71], [-7.08, -6.19, 26.79], [-9.66, -8.23, 37.82], [-4.53, -8.23, 37.74], [-3.2, -6.05, 37.74], [-9.66, -6.05, 35.6], [-4.53, -6.05, 35.63], [-3.21, -8.23, 35.62], [-9.66, -8.23, 33.38], [-4.51, -8.24, 33.38], [-3.22, -6.04, 33.38], [-9.66, -6.07, 31.17], [-4.51, -6.06, 31.2], [-3.25, -8.24, 31.0], [-9.66, -8.24, 28.81], [-4.49, -8.23, 28.63], [-3.23, -6.04, 28.99], [-9.66, -6.03, 26.81], [-4.52, -6.19, 26.79], [-3.2, -8.35, 26.34], [-5.8, -1.68, 37.82], [-0.66, -1.68, 37.74], [-10.93, -10.42, 37.74], [-9.66, -10.42, 35.6], [-4.53, -10.42, 35.63], [-7.07, -1.68, 35.62], [-5.8, -1.68, 33.38], [-0.65, -1.68, 33.38], [-10.95, -10.41, 33.38], [-9.66, -10.41, 31.2], [-4.51, -10.42, 31.24], [-7.1, -1.69, 31.11], [-5.8, -1.68, 28.92], [-0.65, -1.66, 28.79], [-10.93, -10.4, 29.05], [-9.66, -10.48, 26.76], [-4.45, -10.43, 26.95], [-7.07, -1.78, 26.7], [-5.8, -10.42, 37.82], [-8.39, -10.42, 37.74], [-7.07, -8.23, 37.74], [-5.8, -8.23, 35.6], [-8.39, -8.24, 35.63], [-7.07, -10.42, 35.62], [-5.8, -10.42, 33.38], [-8.38, -10.42, 33.38], [-7.08, -8.22, 33.38], [-5.8, -8.24, 31.1], [-8.36, -8.25, 31.0], [-7.09, -10.43, 31.24], [-5.8, -10.43, 29.03], [-8.39, -10.4, 29.05], [-7.1, -8.23, 28.63], [-5.8, -8.43, 26.53], [-8.4, -8.35, 26.35], [-7.14, -10.43, 26.95], [-1.93, -3.86, 37.82], [-4.53, -3.86, 37.74], [-3.2, -1.68, 37.74], [-1.94, -1.68, 35.6], [-4.53, -1.68, 35.63], [-3.21, -3.86, 35.62], [-1.94, -3.86, 33.38], [-4.51, -3.87, 33.38], [-3.22, -1.67, 33.38], [-1.94, -1.69, 31.14], [-4.5, -1.68, 31.12], [-3.23, -3.89, 31.13], [-1.94, -3.82, 28.93], [-4.53, -3.85, 28.85], [-3.22, -1.66, 28.79], [-1.93, -1.7, 26.53], [-4.52, -1.78, 26.7], [-3.23, -3.91, 26.71]], "largest_force_eV_per_A": 0.028}, "run_times": ["structure search with the learned potential PET-MAD and D3 (170 atoms): 280 s on 16 vCPUs (AMD EPYC).", "r²SCAN+rVV10 potentials and edges of a bulk crystal in our DFT code (2 atoms): 12 s on 16 vCPUs (AMD EPYC).", "HSE06 band edges of a bulk crystal in our DFT code (2 atoms): 4 s on 16 vCPUs (AMD EPYC).", "r²SCAN+rVV10 relaxation of a slab in our DFT code, 3 runs (80 to 170 atoms): 51 to 365 s each on 16 vCPUs (AMD EPYC, Intel Xeon).", "r²SCAN+rVV10 single point of a slab in our DFT code (170 atoms): 339 s on 60 vCPUs (Intel Xeon).", "r²SCAN+rVV10 single point of a slab in our DFT code, 2 runs (80 to 90 atoms): 67 to 89 s each on 16 vCPUs (AMD EPYC)."]}